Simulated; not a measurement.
{"material": "amorphous Si₅₈Al₂₄Y₁₈ oxide", "family": "silicate, aluminate and oxynitride glasses", "design": {"Al": 24, "Mg": 0, "Sr": 0, "La": 0, "Y": 18, "Sc": 0, "Ta": 0, "Ti": 0, "nitrogen": 0}, "nominal_atomic_percent": {"Si": 20.79, "Al": 8.6, "Y": 6.45, "O": 64.16}, "method": "One small cell of this glass, which a learned potential quenched from the melt. r²SCAN in the DFT code relaxed the atoms without spin, in a cell whose volume the potential had set, and HSE06 was run on the result. A gap lies between a cell's highest filled and lowest empty levels at Γ, so tail and defect states count. The formation energy is from the elements' crystals and O₂ and N₂ molecules, with no correction. The quench is many orders of magnitude faster than any real melt's, and the glass has no hydrogen or pores, so a deposited film may be denser or lighter. This composition may crystallise or unmix when it is really melted.", "check_against_measurements": "None of these values has been checked against measurements.", "atoms_in_the_cell": {"Al": 7, "O": 50, "Si": 16, "Y": 5}, "shows_crystalline_order": false, "formation_energy_ev_per_atom": -3.121, "r2scan_gap_ev": 4.234, "hse06_gap_ev": 5.37, "relaxation": {"converged": true, "steps": 7, "energy_change_ev": -0.097, "largest_force_left_ev_per_angstrom": 0.064}, "structure_from_the_learned_potential": {"cubic_cell_side_angstrom": 10.275, "positions_angstrom": {"Al": [[2.507, 2.607, 10.085], [2.125, 5.857, 10.009], [8.821, 3.715, 6.473], [0.064, 9.275, 3.41], [1.259, 1.635, 2.215], [7.504, 8.242, 1.86], [4.655, 7.67, 0.807]], "O": [[5.661, 0.888, 9.685], [5.528, 2.032, 5.31], [4.147, 4.299, 3.933], [2.32, 5.698, 8.298], [0.708, 7.891, 2.672], [2.289, 2.392, 3.38], [4.103, 0.614, 6.972], [6.224, 7.112, 1.377], [2.567, 8.739, 6.731], [3.063, 2.775, 5.879], [7.585, 4.834, 2.594], [10.207, 2.811, 1.797], [3.717, 6.428, 0.096], [10.031, 2.594, 7.029], [6.189, 9.014, 3.32], [6.388, 5.321, 4.742], [7.331, 3.594, 7.232], [7.339, 9.596, 0.671], [1.613, 4.547, 4.903], [6.616, 3.325, 9.724], [8.428, 3.808, 4.759], [9.236, 4.464, 10.254], [2.104, 1.304, 0.79], [9.611, 5.289, 6.844], [7.671, 1.068, 3.554], [6.001, 5.472, 8.68], [8.781, 7.2, 1.227], [9.6, 1.358, 9.465], [8.539, 8.922, 3.301], [7.155, 9.509, 8.271], [8.806, 6.475, 4.677], [5.158, 8.556, 9.625], [3.968, 8.669, 2.041], [7.742, 7.349, 6.876], [0.202, 5.403, 2.129], [0.904, 6.967, 0.172], [1.65, 4.195, 0.306], [0.715, 9.651, 4.956], [4.535, 7.003, 3.968], [4.026, 9.513, 4.646], [4.843, 3.099, 7.728], [0.048, 7.817, 6.622], [4.204, 5.663, 6.226], [0.039, 0.402, 2.409], [5.247, 8.493, 6.757], [6.363, 2.153, 1.616], [7.338, 9.66, 5.644], [1.722, 2.366, 8.504], [4.159, 2.999, 0.145], [0.613, 0.076, 7.509]], "Si": [[5.577, 2.292, 0.225], [0.102, 6.944, 1.554], [9.161, 6.751, 6.277], [7.925, 5.233, 4.116], [0.122, 4.211, 1.035], [3.956, 9.462, 6.259], [0.295, 1.532, 8.204], [6.911, 8.735, 6.893], [4.591, 8.54, 3.488], [4.458, 2.131, 6.471], [6.17, 3.92, 8.236], [7.42, 9.869, 4.06], [0.959, 9.17, 6.453], [4.778, 5.616, 4.754], [6.312, 9.698, 9.651], [2.717, 3.523, 4.4]], "Y": [[6.479, 2.89, 3.674], [1.532, 4.231, 7.006], [4.281, 6.705, 8.098], [8.668, 1.251, 1.147], [7.372, 5.397, 0.469]]}}, "structure_relaxed_by_dft": {"cubic_cell_side_angstrom": 10.275, "positions_angstrom": {"Al": [[2.489, 2.578, 10.104], [2.141, 5.82, 10.025], [8.817, 3.704, 6.47], [0.074, 9.267, 3.4], [1.282, 1.636, 2.235], [7.512, 8.244, 1.849], [4.638, 7.675, 0.833]], "O": [[5.629, 0.875, 9.706], [5.518, 2.008, 5.3], [4.174, 4.308, 3.94], [2.359, 5.662, 8.312], [0.712, 7.894, 2.65], [2.347, 2.406, 3.359], [4.077, 0.619, 6.966], [6.219, 7.127, 1.392], [2.575, 8.726, 6.747], [3.065, 2.797, 5.864], [7.573, 4.83, 2.604], [10.214, 2.8, 1.832], [3.728, 6.427, 0.093], [10.043, 2.596, 7.014], [6.18, 9.049, 3.323], [6.392, 5.308, 4.766], [7.312, 3.614, 7.198], [7.345, 9.604, 0.664], [1.635, 4.579, 4.881], [6.602, 3.315, 9.678], [8.436, 3.806, 4.751], [9.206, 4.434, 0.035], [2.078, 1.273, 0.793], [9.593, 5.292, 6.858], [7.682, 1.075, 3.551], [5.989, 5.474, 8.657], [8.778, 7.174, 1.229], [9.587, 1.371, 9.435], [8.537, 8.928, 3.284], [7.139, 9.541, 8.269], [8.786, 6.483, 4.688], [5.162, 8.541, 9.633], [3.947, 8.685, 2.056], [7.74, 7.369, 6.892], [0.201, 5.394, 2.165], [0.903, 6.914, 0.176], [1.631, 4.171, 0.326], [0.739, 9.637, 4.949], [4.561, 7.016, 3.982], [3.995, 9.523, 4.646], [4.836, 3.097, 7.704], [0.05, 7.811, 6.627], [4.205, 5.673, 6.237], [0.05, 0.404, 2.425], [5.245, 8.501, 6.748], [6.399, 2.19, 1.584], [7.363, 9.672, 5.641], [1.719, 2.364, 8.506], [4.148, 2.983, 0.15], [0.612, 0.071, 7.499]], "Si": [[5.576, 2.3, 0.206], [0.104, 6.918, 1.563], [9.154, 6.751, 6.284], [7.921, 5.225, 4.127], [0.119, 4.206, 1.074], [3.948, 9.465, 6.254], [0.302, 1.535, 8.189], [6.907, 8.76, 6.889], [4.592, 8.551, 3.491], [4.445, 2.13, 6.449], [6.156, 3.923, 8.205], [7.424, 9.877, 4.044], [0.963, 9.166, 6.452], [4.788, 5.623, 4.772], [6.303, 9.695, 9.661], [2.733, 3.546, 4.383]], "Y": [[6.459, 2.883, 3.663], [1.543, 4.231, 6.983], [4.266, 6.718, 8.112], [8.717, 1.276, 1.126], [7.366, 5.399, 0.472]]}}, "run_times": ["a learned potential's quench at 7 K/ps in LAMMPS, 4 melts to a run, 4 runs (399 atoms): 3,519 to 4,488 s each on 4 vCPUs (AMD EPYC).", "a learned potential's quench of 6 small cells in LAMMPS (81 atoms): 326 s on 4 vCPUs (AMD EPYC).", "r²SCAN relaxation, 6 runs (78 to 81 atoms): 34 to 111 s each on 16 vCPUs (Intel Xeon).", "r²SCAN single point, 6 runs (78 to 81 atoms): 7 to 17 s each on 16 vCPUs (Intel Xeon).", "HSE06 single point, 6 runs (78 to 81 atoms): 18 to 52 s each on 16 vCPUs (Intel Xeon)."]}